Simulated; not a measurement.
{"film": "amorphous In–Ga oxide (In:Ga = 1:5)", "defect": "two H in an oxygen vacancy", "series": "Pairs of H in oxygen vacancies in amorphous In–Ga oxide (In:Ga = 1:5), from site to site", "method": "Plane-wave PAW DFT in our DFT code, at the one k-point (¼, ¼, ¼) and at the film's own fixed lattice. r²SCAN found the structures, with the middle of a smooth cutoff at 330 eV in the searches and then at 540 eV. HSE06, DD-PBE0 and HISS are single points at those structures, at 510 eV. DD-PBE0 has 1/ε∞ = 0.298 of exact exchange, by the film's calculated ε∞, and HISS is a double range-separated hybrid. An even number of electrons was relaxed without spin, and then tested for a lower magnetic state in r²SCAN, but in the hybrids only at saddles with a narrow gap. \"HSE06, relaxed\" is no single point, but has each structure converged again in HSE06. At each charge DFT relaxed starting structures about the site, and for a full shell that stayed there a learned potential proposed more. The lowest form at the site was taken, which needn't be the lowest in the cell. Where hops were searched, it then settled, step by step, into any lower minimum that it reaches with its electrons kept, either over less than 0.2 eV or, if that minimum is no hop away, by a way no higher than its lowest hop. Values are for the settled form unless they say otherwise. At charge 0 only forms with both H on metals were searched, and others may lie lower. At +2, which was searched less widely, the pair is H₂, or one H on metal with a hydroxyl near it. A hop moves an O or H by over 1.5 Å to another site, or changes what an H is bonded to. It keeps any trapped electrons at every minimum and saddle on its way, and in r²SCAN has a barrier back of at least 0.15 eV. Its barrier is r²SCAN's highest saddle over the start, with no zero-point energy or correction for images. Where it has several, those within 0.1 eV of that one were tested too, and some lower ones, as where its prefactor is large. Its rate adds the waiting time over any of them that lengthens the wait by a quarter or more in some method. An untested one may still be the slowest. A rate is along that one way, and counts no time in any minimum but the start. A hop's end may fall further. A single hop may be undone, so these aren't the activation energies of diffusion. Climbing-image nudged elastic bands (NEBs) ran towards the likeliest neighbouring minima. A saddle was sought at each hump, and any that converged was relaxed down both sides, until saddles, or NEBs with no hump, joined the two ends, or a few rounds had run. The lowest hops found are given, with each sort of end in turn. Rates are from harmonic transition-state theory with quantum modes and no thermal expansion, times Skodje and Truhlar's tunnelling factor for a parabolic barrier. A prefactor is one saddle's rate divided by exp(−barrier/kT), so it includes the zero-point energy, which the barrier leaves out. Every method's rate has r²SCAN's prefactor, in which any other mode within 15 cm⁻¹ of zero counts as 15. The modes are the whole cell's, at the lower cutoff. Structures and charges are r²SCAN's. In, Ga and Zn count as bonded to O within 2.65, 2.35 and 2.5 Å, and to H within 2.45, 2.2 and 2.25. A bond to O is broken or made if it passes that by 0.15 Å on both sides. Coordinates are in Å from the O, the vacant site, the H or the middle of two H.", "film's_making": "The film is modelled by 8 cubic, periodic and stoichiometric cells of 180 atoms, with no surface and no hydrogen of their own. A learned potential cooled each from a melt, at 10 K/ps from 1,900 to 700 K, at no pressure. r²SCAN relaxed the cells to zero pressure, though a cube keeps a shear stress of about 1 GPa, and aged them: it put a vacancy (neutral, and +2) or a proton at each O, or a hydride beside each metal atom, relaxed, undid that and relaxed again, and kept any form that was over 0.04 eV lower with no O–O or metal–metal bond. A wider search can still find lower ones. A sputtered or ALD film isn't made so, and its structure may differ.", "known_errors": "At 34 sites r²SCAN's search was repeated with twice the effort and another seed. Of their 50 lowest barriers, 37 stayed within 0.05 eV. The rest moved by a median of 24%, and three several-fold, mostly as the defect began in another form. At the full cutoff and with opposite finite differences, 12 hops' r²SCAN prefactors moved by 0.08 of a decade (root mean square; 20%), but the harmonic approximation itself wasn't tested. Converged again in cells eight times as large, in r²SCAN at the lower cutoff, 61 barriers moved by 0.10 eV (root mean square; 12% of their mean), and most where the defect rearranges the film widely. Nine more had saddles whose filled level lay over r²SCAN's conduction edge or within 0.3 eV of it, and at least four of those ionised. Even with their electrons kept at the defect, the nine fell by 25% on average (17% in HSE06 at those structures), and two by over 75%. At the same structures, 31 r²SCAN barriers differed in VASP by 0.05 eV (root mean square; 6%). Against the RPA at the same structures, 36 barriers of defects with H were on average 12% lower in r²SCAN, and 7 to 8% in HSE06 and DD-PBE0, while HISS's scattered by 12%. For 24 of bare vacancies, the root mean square difference was 5% in HSE06 and DD-PBE0, 10% in r²SCAN and 14% in HISS.", "lab_check": "We found no measured barrier or rate that is known to be this defect's, so these values are unchecked. Models of films' anneals and transistors' drift that were built on like calculations have missed their tests against measurements.", "cell": {"atoms": "In12 Ga60 O108", "side_Å": 13.06, "film's_density_g/cm³": 5.5}, "site": "cell 3, site 95 (Ga3), an O that was chosen at random, apart from its cell's others", "charges": [{"charge": "0", "start": {"vacant_O_site_in_the_perfect_film,_which_isn't_the_chosen_one": {"its_metals_(and_how_many_O_each_has)": "Ga at 1.85 Å (4 O), Ga at 2.02 Å (5 O), Ga at 2.03 Å (5 O)", "Bader_charge_e": -1.33, "electron's_potential_energy_over_the_mean_at_O_eV": 0.23}, "hydrogen_is": "two H on metals", "hydrogen": [{"nearest_O_Å": 2.345, "its_metals": "Ga at 1.67 Å (4 O), Ga at 1.82 Å (4 O)", "other_H_Å": 4.24, "Bader_charge_e": -0.47}, {"nearest_O_Å": 2.431, "its_metals": "Ga at 1.61 Å (4 O)", "other_H_Å": 4.24, "Bader_charge_e": -0.45}]}, "search": "121 relaxations at neighbouring places, 55 NEBs and 64 saddles", "hops": [{"hop": "H moves among the metals", "saddles_on_the_way": 1, "H_moves_Å": [2.61, 0.13], "film's_change": {"furthest_move": "Ga by 0.93 Å", "move_over_0.5_Å": "1 Ga and 2 O", "bonds_broken": "3 Ga–O", "bonds_made": "1 In–O and 1 Ga–O"}, "saddle": {"its_unstable_mode_moves_most": "H", "hydrogen": [{"nearest_O_Å": 2.167, "its_metals": "Ga at 1.56 Å (4 O)", "other_H_Å": 4.322, "Bader_charge_e": -0.43}, {"nearest_O_Å": 2.41, "its_metals": "Ga at 1.59 Å (4 O)", "other_H_Å": 4.322, "Bader_charge_e": -0.43}], "atoms_within_3.5_Å_of_the_moving_H_xyz": "H 0.00 0.00 0.00; Ga 0.79 -1.30 -0.33; O -1.69 1.02 -0.90; O 0.48 1.90 1.41; Ga -0.53 2.37 -0.17; O 2.42 -0.36 -0.05; Ga 2.04 1.36 0.56; O -0.56 -1.81 -1.67; O 1.25 2.04 -0.98; O 0.24 -2.40 1.04; Ga -1.38 -0.29 -2.25"}, "end": {"hydrogen_is": "two H on metals", "hydrogen": [{"nearest_O_Å": 2.416, "its_metals": "Ga at 1.55 Å (3 O)", "other_H_Å": 4.597, "Bader_charge_e": -0.41}, {"nearest_O_Å": 2.441, "its_metals": "Ga at 1.57 Å (4 O)", "other_H_Å": 4.597, "Bader_charge_e": -0.4}]}, "end_over_the_start_eV": {"r²SCAN": 0.2, "HSE06": 0.22, "DD-PBE0": 0.21, "HISS": 0.16, "HSE06, relaxed": 0.21}, "barrier_eV": {"r²SCAN": 0.55, "HSE06": 0.56, "DD-PBE0": 0.58, "HISS": 0.59, "HSE06, relaxed": 0.56}, "barrier's_range_across_methods": {"eV": 0.03, "percent_of_their_mean": 5}, "notes": ["It has no rates, as the start or the saddle has another imaginary mode, or the saddle none."]}, {"hop": "from two H on metals to one H on metal and a hydroxyl", "saddles_on_the_way": 5, "H_moves_Å": [1.34, 3.68], "film's_change": {"furthest_move": "O by 1.98 Å", "move_over_0.5_Å": "17 O, 9 Ga and 2 In", "bonds_broken": "2 In–O and 16 Ga–O", "bonds_made": "4 In–O and 9 Ga–O"}, "saddle": {"its_unstable_mode_moves_most": "H", "hydrogen": [{"nearest_O_Å": 2.524, "its_metals": "Ga at 1.64 Å (3 O), Ga at 1.73 Å (4 O)", "other_H_Å": 2.216, "Bader_charge_e": -0.47}, {"nearest_O_Å": 1.382, "next_O_Å": 2.54, "between_those_O_Å": 3.42, "nearest_O's_metals": "Ga at 1.86 Å (4 O), Ga at 1.98 Å (4 O)", "its_metals": "Ga at 1.67 Å (3 O)", "other_H_Å": 2.216, "Bader_charge_e": -0.02}], "atoms_within_3.5_Å_of_the_moving_H_xyz": "H 0.00 0.00 0.00; O -1.13 0.76 0.24; Ga 0.39 -1.32 -0.94; H 1.25 1.82 -0.21; Ga 2.11 0.62 0.51; Ga -0.31 2.20 -0.85; O -0.09 -2.49 0.47; O 1.61 -0.20 2.08; Ga 0.44 -1.69 2.05; O -0.82 -1.43 -2.36; Ga -2.64 0.95 1.31; O -1.32 -1.52 2.59; O 1.64 -1.66 -2.34; O -1.60 1.81 -2.30", "imaginary_wavenumber_cm⁻¹": 1099}, "end": {"hydrogen_is": "one H on metal and a hydroxyl", "hydrogen": [{"nearest_O_Å": 2.711, "its_metals": "Ga at 1.52 Å (3 O), Ga at 2.14 Å (3 O)", "other_H_Å": 2.531, "Bader_charge_e": -0.38}, {"nearest_O_Å": 0.968, "next_O_Å": 2.59, "between_those_O_Å": 3.3, "nearest_O's_metals": "Ga at 1.84 Å (4 O)", "other_H_Å": 2.531, "Bader_charge_e": 0.56}], "trapped_electrons": {"of_the_highest_filled_level": "Ga with 3 O has 18% (and gains 0.57 e), Ga with 3 O has 18% (and gains 0.64 e)", "closest_of_those_metals": "Ga–Ga at 2.48 Å, against 3.20 in the perfect film"}}, "end_over_the_start_eV": {"r²SCAN": 0.43, "HSE06": 0.33, "DD-PBE0": 0.29, "HISS": 0.08, "HSE06, relaxed": 0.34}, "barrier_eV": {"r²SCAN": 1.76, "HSE06": 1.74, "DD-PBE0": 1.74, "HISS": 1.6, "HSE06, relaxed": 1.75}, "barrier's_range_across_methods": {"eV": 0.15, "percent_of_their_mean": 9}, "zero-point_change_eV": -0.01, "rates": {"100 °C": {"prefactor_THz": 15.0, "log10_of_the_rate_per_second": {"r²SCAN": -10.5, "HSE06": -10.4, "DD-PBE0": -10.3, "HISS": -8.5, "HSE06, relaxed": -10.5}, "range_in_decades": 2.0, "H's_rate_over_D's": 3.0}, "250 °C": {"prefactor_THz": 8.6, "log10_of_the_rate_per_second": {"r²SCAN": -4.0, "HSE06": -3.9, "DD-PBE0": -3.8, "HISS": -2.5, "HSE06, relaxed": -3.9}, "range_in_decades": 1.5, "H's_rate_over_D's": 2.0}, "400 °C": {"prefactor_THz": 7.0, "log10_of_the_rate_per_second": {"r²SCAN": -0.3, "HSE06": -0.2, "DD-PBE0": -0.2, "HISS": 0.8, "HSE06, relaxed": -0.3}, "range_in_decades": 1.1, "H's_rate_over_D's": 1.7}}}, {"hop": "from two H on metals to H₂", "saddles_on_the_way": 2, "H_moves_Å": [1.3, 5.32], "film's_change": {"furthest_move": "O by 1.44 Å", "move_over_0.5_Å": "3 O and 2 Ga", "bonds_broken": "1 Ga–O", "bonds_made": "2 Ga–O"}, "saddle": {"its_unstable_mode_moves_most": "H", "hydrogen": [{"nearest_O_Å": 2.246, "its_metals": "Ga at 1.63 Å (4 O)", "other_H_Å": 0.963, "Bader_charge_e": -0.24}, {"nearest_O_Å": 2.353, "its_metals": "Ga at 1.73 Å (3 O), Ga at 2.15 Å (4 O), Ga at 2.18 Å (4 O)", "other_H_Å": 0.963, "Bader_charge_e": -0.08}], "atoms_within_3.5_Å_of_the_moving_H_xyz": "H 0.00 0.00 0.00; H -0.13 0.81 -0.50; Ga 1.04 -0.63 1.23; Ga -1.72 1.18 -0.54; Ga -1.16 -1.84 -0.17; O -2.25 -0.40 0.57; O 0.22 -2.08 -1.59; O 1.31 0.58 -2.21; Ga 1.83 -1.19 -1.63; O 2.17 0.87 1.49; O 2.56 -1.27 0.11; O 0.23 -0.93 2.89; O -1.84 2.45 0.86; O -1.07 2.19 -2.12", "imaginary_wavenumber_cm⁻¹": 505}, "end": {"hydrogen_is": "H₂", "hydrogen": [{"nearest_O_Å": 2.027, "other_H_Å": 0.741, "Bader_charge_e": -0.01}, {"nearest_O_Å": 2.002, "other_H_Å": 0.741, "Bader_charge_e": -0.02}], "trapped_electrons": {"of_the_highest_filled_level": "Ga with 3 O has 24% (and gains 0.74 e), Ga with 4 O has 15% (and gains 0.45 e)", "closest_of_those_metals": "Ga–Ga at 2.66 Å, against 3.38 in the perfect film"}}, "end_over_the_start_eV": {"r²SCAN": 0.98, "HSE06": 1.09, "DD-PBE0": 1.21, "HISS": 1.39}, "barrier_eV": {"r²SCAN": 1.79, "HSE06": 1.9, "DD-PBE0": 1.99, "HISS": 2.15, "HSE06, relaxed": 1.88}, "barrier's_range_across_methods": {"eV": 0.36, "percent_of_their_mean": 18}, "zero-point_change_eV": -0.07, "rates": {"100 °C": {"prefactor_THz": 110.0, "log10_of_the_rate_per_second": {"r²SCAN": -10.1, "HSE06": -11.6, "DD-PBE0": -12.9, "HISS": -15.0, "HSE06, relaxed": -11.4}, "range_in_decades": 4.8, "H's_rate_over_D's": 1.5}, "250 °C": {"prefactor_THz": 75.0, "log10_of_the_rate_per_second": {"r²SCAN": -3.4, "HSE06": -4.4, "DD-PBE0": -5.3, "HISS": -6.8, "HSE06, relaxed": -4.3}, "range_in_decades": 3.4, "H's_rate_over_D's": 1.4}, "400 °C": {"prefactor_THz": 65.0, "log10_of_the_rate_per_second": {"r²SCAN": 0.4, "HSE06": -0.4, "DD-PBE0": -1.1, "HISS": -2.3, "HSE06, relaxed": -0.3}, "range_in_decades": 2.7, "H's_rate_over_D's": 1.3}}, "notes": ["At the end, relaxing in HSE06 led to another structure, with a move of 0.8 Å, so that has no value."]}]}], "note_on_the_runs": "A run of rough relaxations has up to four, with the time of all and the steps of the longest.", "run_times": ["rough r²SCAN relaxations of a search, in our DFT code, 32 runs (181 atoms): 444 to 2,830 s each on 4 vCPUs (AMD EPYC, Intel Xeon).", "rough r²SCAN bands, with their saddles and descents, in our DFT code, 30 runs (181 atoms): 512 to 10,872 s each on 4 vCPUs (AMD EPYC, Intel Xeon).", "rough r²SCAN bands, with their saddles and descents, in our DFT code, 15 runs (181 atoms): 342 to 3,391 s each on 8 vCPUs (AMD EPYC, Intel Xeon).", "rough r²SCAN bands, with their saddles and descents, in our DFT code, 10 runs (181 atoms): 13 to 100 s each on one H100.", "r²SCAN saddle search and single point, in our DFT code, 3 runs (181 atoms): 14 to 15 s each on one H100.", "single points in HSE06, DD-PBE0, HISS, with the search for lower states, in our DFT code, 6 runs (181 atoms): 39 to 51 s each on one H100.", "HSE06 saddle search and single point, in our DFT code, 3 runs (181 atoms): 29 to 33 s each on one H100.", "r²SCAN relaxation and single point, in our DFT code, 3 runs (181 atoms): 12 to 14 s each on one H100.", "HSE06 relaxation and single point, in our DFT code, 3 runs (181 atoms): 26 to 30 s each on one H100.", "the whole cell's rough r²SCAN force constants, by finite differences, in our DFT code, 4 runs (181 atoms): 188 to 226 s each on one H100."]}